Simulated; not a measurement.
{"formula": "Fr3Ca2I7", "space_group": "I4/mmm", "property": "orbital make-up of the electronic states", "method": {"name": "r²SCAN+rVV10, with Löwdin's projections of the states", "program": "our DFT code", "known_error": "In our tests on 61 crystals, our DFT code and VASP agreed within 0.05 eV on a centre and 1 point on a share nine times in ten, but another choice of orbitals often changes a share by 10 to 60% of itself, and typically moves a centre by 0.1 eV, or by 0.3 for an early metal's d and 0.7 for a metal's p."}, "notes": ["Our DFT code projects the states on free atoms' orbitals, made orthogonal by Löwdin's method, and our own script averages over energy, so counts and shares are approximate.", "A shell's centre is the mean energy of the middle 80% of its filled states, over all its element's atoms, and its marks are the means around their 10% and 90% points. Its count includes its share of the bonds, so a formally empty shell has one too.", "Energies are from the valence-band top, and states are counted down to −17 eV. A shell may have gaps between its marks, so its centre is a mean and needn't be a level. Weight in a distant band can pull a mark far out, and the centre too.", "The shares of the highest filled and the lowest empty state are means over any states that are degenerate with them. Those within 0.3 eV can differ, since a flatter band nearby can outweigh that state.", "The rest of the states lies in shells that aren't named, such as most elements' outer s, or in no orbital, as between the atoms. Most metals' empty p shells aren't projected on, so their neighbours' counts and shares take in part of that weight.", "The empty d shell of Ca is projected on for the shares, and not for the counts.", "The d shell of Ca is wide enough to take in part of the neighbours' states, so its weight in the filled states can be too high.", "These states are calculated without spin–orbit coupling, which would split I 5p.", "The remaining notes are on the crystal's structure and ground state.", "Nearly all the compounds of Fr from which the hull is built are copies of like elements' compounds, so a missing competing phase is likelier than usual.", "The gap of a halide in r²SCAN+rVV10 is typically 25 to 35% too narrow, by our tests.", "With spin–orbit coupling a gap in r²SCAN+rVV10 is usually too narrow, so it needn't be nearer the real one than the gap without."], "values": {"filled_shells": {"I 5p": {"electrons_per_atom": 5.7, "centre_eV": -1.04, "lower_mark_eV": -2.1, "upper_mark_eV": -0.3}}, "shares_within_0.3_eV_of_the_valence_band_top_percent": {"I 5p": 98, "Ca 3d": 1, "the rest": 1}, "shares_within_0.3_eV_of_the_conduction_band_bottom_percent": {"Ca 3d": 70, "I 5p": 1, "the rest": 29}, "shares_of_the_highest_filled_state_percent": {"I 5p": 100}, "shares_of_the_lowest_empty_state_percent": {"Ca 3d": 83, "the rest": 17}}, "structure": {"cell": {"a": 6.097, "c": 31.386}, "sites": [["Fr", "2a", 0, 0, 0], ["Fr", "4e", 0, 0, 0.1801], ["Ca", "4e", 0, 0, 0.4007], ["I", "2b", 0, 0, 0.5], ["I", "4e", 0, 0, 0.3029], ["I", "8g", 0, 0.5, 0.0941]], "relaxed_in": "r²SCAN+rVV10", "starting_structure": "a guess, made by putting other elements into another crystal's structure, with its cell estimated from like compounds, by learned potentials and a fit to DFT's volumes"}, "ground_state": {"method": "r²SCAN+rVV10", "program": "our DFT code", "energy_above_hull_meV_per_atom": 13, "magnetic_order": "none"}, "run_times": {"this_property": ["Our DFT code, r²SCAN+rVV10 single point with density of states, 2 runs (12 atoms, 5×5×5 k-mesh, 10×10×10 k-mesh for the density of states): 73 to 86 s each on 16 vCPUs (Intel Xeon).", "Of these, the runs added for the analysis of the shells (methods run: r²SCAN+rVV10) used 23 vCPU-minutes.", "Of these, the runs added for the analysis of the band edges (methods run: r²SCAN+rVV10) used 19 vCPU-minutes.", "A calculation may also rest on runs that weren't added for it."]}}